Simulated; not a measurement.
{"reaction": "Ir(C2H4)(acac) + NH3 → IrH(C2H4)(acac)(NH2)", "what": "Oxidative addition in the gas: the metal inserts into the N–H bond of NH3.", "abbreviations": {"acac": "acetylacetonate, C5H7O2"}, "about": "One reaction of two uncharged molecules in the gas. The first is a precursor for atomic layer or chemical vapour deposition, a fragment of one or the product of its earlier exchanges, and the other a co-reactant, etchant, by-product or radical that it may meet. Such reactions run where doses overlap, and are only analogues of those on a surface. The reaction was listed by rule, so the same pair may react faster in another way, and its molecules may never have been made. Each is taken as a monomer, though some, such as BH3 and many of Al's, dimerise. Formulas show which atoms are joined, and no multiple bonds.", "method": {"program": "PySCF 2.15.1, in Gaussian basis sets with density fitting. Elements beyond Kr have scalar-relativistic core potentials, and lighter ones no relativity.", "search": "The learned potential OrbMol-v2 searched each molecule's shapes, conformers and spins. It sought the path from random guesses with the bonds half made, and by drawing the free molecules together, and followed each saddle down on both sides. Isomers of one complex are taken to interconvert freely.", "structures": "The lowest few forms of each molecule and the lowest path's saddles were relaxed in ωB97X-D3(BJ), in def2-TZVP with def2-SVP on C and H. So were that path's intermediates, and the reactants' complex and the deepest one where the potential binds them by over 34 kJ/mol, in one whole spin. That functional also gave the harmonic vibrations (by finite differences), the dipoles, the Mayer bond orders and the Hirshfeld charges, whose free atoms are spherical, spin-restricted Hartree–Fock ones.", "energies": "Single points on those structures in def2-TZVPD, with no counterpoise correction. ωB97M-V is the main method, and each molecule has the spin that is lowest in it. Open shells are unrestricted, and so is a singlet saddle, pair's complex or molecule with a partly filled d shell, where ωB97X-D3(BJ) finds that lower. Those states were tested for stability only in that functional, from which the others start. The d⁰ molecules of Cr, Ru and Os were tested too, unless a doubt says otherwise, but are taken as open shells only where all four functionals prefer that by 8 kJ/mol or more, since exact exchange favours it. Other singlet molecules are restricted and untested. r²SCAN has no exact exchange, and usually puts barriers too low. Spin–orbit coupling is left out, but for the levels of free O, OH and halogen atoms, which are from separate first-order PBE0 runs in our DFT code.", "thermal_terms": "Ideal gases at 1 bar, of rigid rotors with unscaled harmonic vibrations, each in one conformer. The entropy of modes under about 100 cm⁻¹ is damped by Grimme's formula. All the methods share these terms.", "rates": "Transition-state theory from the free reactants over each saddle, with Eckart's tunnelling. That is in series with their meeting, as hard spheres 5 Å across, and with the products' parting, by detailed balance with such a meeting (or for a single product, with its falling apart at kT/h). They're forward rates, in the limit of high pressure, with any complex in a steady state. An error of 10 kJ/mol changes one eightfold at 300 °C. The shared entropies' error can be tenfold too, and isn't in the spread."}, "known_errors": ["Against measurements on small molecules, ωB97M-V missed three of our five marks. Its reaction enthalpies are off by 7 kJ/mol on average (8%) in 27 cases with no transition metal, which passed, and by 20 (24%) in 14 with one, which missed. Its 16 rates of abstraction are off threefold on average, which passed. Its 12 other rates are off twentyfold, and their changes between like cases by 106%, which missed. The worst are its only two of transition metals: Ti(NMe2)4 with NH3 is ten million times too slow, for no known reason, and Fe(CO)4 with H2, which changes spin, 20,000 times too fast. Its 20 activation energies are off by 7 kJ/mol (42%), which missed. In that order CCSD(T), which lacks that Ti case, is off by 6%, 16%, elevenfold, eightfold and 21%. Four more cases have no calculated rate. Nearly all the rates are of silanes and germanes, and none is of Mo, W, Ru, Rh or Ir, nor of an exchange between centres, a silylation, an addition to an oxo or a transfer of O.", "In 47 random cases with a rate, most of them small, a separate search from other random starts gave one over ten times higher in 1 (2%), by 300,000 times, and over ten times lower in 2.", "DFT refines only the potential's lowest saddle for a stage, unless that fails. "], "molecules": {"Ir(C2H4)(acac)": {"spin": "singlet", "charges_e": ["Ir +0.18"], "dipole_D": 2.6, "symmetry_number": 1}, "NH3": {"spin": "singlet", "reacting_bonds": ["N–H 1.01 Å, order 1.00"], "charges_e": ["N -0.33"], "dipole_D": 1.7, "symmetry_number": 3}, "IrH(C2H4)(acac)(NH2)": {"spin": "singlet", "reacting_bonds": ["Ir–N 1.92 Å, order 1.11", "Ir–H 1.54 Å, order 0.95"], "charges_e": ["Ir +0.27"], "dipole_D": 1.7, "symmetry_number": 1}}, "the_parted_bond_in_the_product": "N–H 2.99 Å, order 0.04", "reaction_enthalpy_at_298_K_kJ_mol": {"ωB97M-V": -116.1, "PW6B95-D3(BJ)": -109.4, "PBE0-D3(BJ)": -119.9, "r²SCAN-D4": -137.5, "range": "28.1 kJ/mol, 23% of their mean size", "signs": "agree"}, "of_which_zero_point_kJ_mol": 6.5, "reaction_entropy_at_298_K_J_mol_K": -157.4, "ωB97M-V_reaction_free_energy_at_1_bar_kJ_mol": {"100 °C": -57.3, "200 °C": -41.6, "300 °C": -26.0, "400 °C": -10.7}, "paths": [{"whole_spin": "singlet", "tries": 208, "path": "The lowest found. A lower one may exist.", "stages": [{"saddle_between": "the reactants' complex and the product, by descents on the potential, whose saddle is like this one", "imaginary_mode_cm-1": "984i", "enthalpy_over_the_free_reactants_at_298_K_kJ_mol": {"ωB97M-V": -54.3, "PW6B95-D3(BJ)": -52.1, "PBE0-D3(BJ)": -64.3, "r²SCAN-D4": -78.3, "range": "26.2 kJ/mol, 42% of their mean size", "signs": "agree"}, "of_which_zero_point_kJ_mol": 0.1, "entropy_at_298_K_J_mol_K": -157.1, "parting": ["N–H 1.51 Å, order 0.33"], "forming": ["Ir–N 2.05 Å, order 0.72", "Ir–H 1.58 Å, order 0.71"], "charge_on_the_first_reactants_atoms_e": 0.03, "structure_Å": "Ir 0.00 0.00 0.00; C 0.20 2.04 -0.42; H -0.67 2.57 -0.01; H 1.17 2.43 -0.10; C 0.07 1.32 -1.63; H -0.89 1.31 -2.16; H 0.94 1.18 -2.28; C -1.09 -3.57 2.18; H -0.52 -3.36 3.11; H -0.49 -4.28 1.59; H -2.05 -4.03 2.44; C -1.25 -2.29 1.41; O -0.14 -1.71 1.11; C -2.53 -1.83 1.08; H -3.37 -2.44 1.43; C -2.86 -0.67 0.37; C -4.31 -0.31 0.14; H -4.99 -1.04 0.58; H -4.50 0.68 0.58; H -4.49 -0.24 -0.94; O -2.03 0.16 -0.14; N 2.01 -0.07 0.38; H 1.22 -0.64 -0.77; H 2.68 0.41 -0.21; H 2.39 -0.97 0.67"}], "lowest_complexes_found": [{"what": "the reactants' complex", "enthalpy_over_the_free_reactants_at_298_K_kJ_mol": {"ωB97M-V": -178.9, "PW6B95-D3(BJ)": -173.8, "PBE0-D3(BJ)": -181.8, "r²SCAN-D4": -181.2, "range": "8.0 kJ/mol, 4% of their mean size", "signs": "agree"}, "entropy_at_298_K_J_mol_K": -155.1, "parting": ["N–H 1.02 Å, order 0.95"], "forming": ["Ir–N 2.08 Å, order 0.60", "Ir–H 2.58 Å, order 0.00"], "charge_on_the_first_reactants_atoms_e": -0.29}]}], "rates": {"°C": [100, 200, 300, 400], "log10_rate_constant_cm3_per_molecule_and_s": {"ωB97M-V": [-9.3, -9.3, -9.5, -9.9], "PW6B95-D3(BJ)": [-9.3, -9.3, -9.6, -10.1], "PBE0-D3(BJ)": [-9.3, -9.2, -9.2, -9.4], "r²SCAN-D4": [-9.3, -9.2, -9.2, -9.2], "range": [0.0, 0.1, 0.4, 0.9]}, "ωB97M-V_log10_chance_per_collision": [0.0, -0.1, -0.4, -0.8], "ωB97M-V_limited_at_300_°C_by": "a saddle", "ωB97M-V_tunnelling_factor_at_the_highest_saddle": [1.0, 1.0, 1.0, 1.0]}, "doubts": ["A single product has to lose its energy in collisions, so at a reactor's low pressure the rate can be far lower, or the product may fall apart in another way.", "Some of these results are doubtful; see the notes after them."], "notes_on_the_results": {"doubts": ["Its highest saddle lies below the free reactants in electronic energy, where transition-state theory overstates the rate. No barrier was sought on the way into the complex before it.", "At 100 °C and 1 bar a complex's free energy in ωB97M-V is 64 kJ/mol under both the free reactants' and the products'. So once collisions have cooled it the pair can be held there, and the products may come far more slowly than this rate, which counts only free reactants."]}, "run_times": ["search over shapes, conformers and spins, with the learned potential OrbMol-v2, 2 runs (4 to 21 atoms): 12 to 54 s each on 4 vCPUs (AMD EPYC, Intel Xeon).", "ωB97X-D3(BJ) relaxations and vibrations, and single points in four functionals, in PySCF (21 atoms): 8,063 s on 8 vCPUs (AMD EPYC).", "ωB97X-D3(BJ) relaxations and vibrations, and single points in four functionals, in PySCF (4 atoms): 16 s on 4 vCPUs (AMD EPYC).", "search over shapes, conformers and spins, with the learned potential OrbMol-v2 (25 atoms): 137 s on 16 vCPUs (AMD EPYC).", "ωB97X-D3(BJ) relaxations and vibrations, and single points in four functionals, in PySCF (25 atoms): 2,321 s on 16 vCPUs (AMD EPYC).", "search for a reaction's path, with the learned potential OrbMol-v2, 2 runs (25 atoms): 700 to 846 s each on 16 vCPUs (AMD EPYC).", "ωB97X-D3(BJ) saddle search and vibrations, and single points in four functionals, in PySCF (25 atoms): 1,240 s on 16 vCPUs (AMD EPYC).", "ωB97X-D3(BJ) relaxation of a complex, its vibrations, and single points in four functionals, in PySCF (25 atoms): 2,354 s on 16 vCPUs (AMD EPYC)."]}